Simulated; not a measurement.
{"property": "how strain changes a point defect's energies", "host": "wurtzite ZnO", "formula": "ZnO", "defect": "N on a site of O paired with Si on a site of Zn", "symbol": "N_O–Si_Zn", "method": "Plane-wave PAW DFT, in a supercell of 140 sites with one k-point away from Γ, Gaussian smearing of 0.01 eV and no symmetry, at 0 K and without vibrations, dispersion or spin–orbit coupling. Each charge starts from its own lowest site, structure and spin, which a search of many sites, rebonded shapes and random moves had found in r²SCAN and HSE06, without strain and with an older build. HSE06 relaxed the atoms to 0.005 eV/Å without strain, and to 0.01 at each strain of the series. DD-r²SCAN and r²SCAN each moved the atoms again, without strain. Each method has its own lattice and elastic constants, and its cutoff's middle is 510 eV in HSE06, 570 eV in DD-r²SCAN and 570 eV in r²SCAN. DD-r²SCAN is a dielectric-dependent global hybrid on r²SCAN, whose 23.1% of exact exchange is the inverse of r²SCAN's optical permittivity. Each relaxed cell was searched for lower electronic states. A strained one starts from the unstrained structure and magnetic order, so another form may come lower under strain. Dipoles come from the stress less the perfect supercell's, averaged over the defect's own symmetry. Charged formation energies have Kumagai and Oba's correction, with r²SCAN's static permittivity and its slope in the strain. Their dipoles take the band edge's own slope, in place of the program's estimated offset.", "known_error": "Against measurements, and as a share of their mean size, HSE06 missed the volumes of 12 dopants in Si, Ge, GaAs and diamond by 20% on average, the pressure shifts of 16 levels in Si, Ge, GaAs and InP by 19%, and the traceless dipoles of 6 defects in Si and diamond by 26%, with every clear sign right. Most of those levels' shifts are largely the band's own. No other host was checked, and so no oxide or nitride.", "definitions": "Strain and stress are positive in tension. The conventional cell's a lies along x and its b in the plane of x and y, and tensors are listed as xx, yy, zz, yz, xz and xy. The elastic dipole is minus the formation energy's slope in the strain, with the atoms' chemical potentials fixed. The relaxation volume is that energy's slope in the pressure, where 1 Å³ is 6.24 meV/GPa. It's the crystal's change of volume at a fixed number of sites. An atom's listed neighbours are only its nearest, and may leave out bonds that are over about a tenth longer. A charged defect's values depend on where its electrons go, and have the Fermi level tied to the valence band's top unless they name the conduction band. Where a strain splits either edge, dipoles and slopes take its mean, while the series takes the highest valence state and the lowest conduction one. Under biaxial strain the crystal is a film on the named plane with a free face, and under uniaxial stress a bar along the named direction with free sides, both by linear elasticity. Slopes are for the printed orientation under each equivalent plane or direction. The series takes at each sign the one that lowers the energy most, as if the defect could turn. The values hold only for the printed form and its copies under the host's symmetry. Any form on an unlike site or along an unlike bond (basal instead of along c, or the reverse) wasn't strained, though it can lie close in energy and have slopes of the other sign.", "notes": [], "host_crystal": {"space_group": "P6_3mc", "a_b_c_Å": {"HSE06": [3.249, 3.249, 5.221], "DD-r²SCAN": [3.226, 3.226, 5.176], "r²SCAN": [3.236, 3.236, 5.211]}, "volume_per_atom_Å3": {"HSE06": 11.94, "DD-r²SCAN": 11.66, "r²SCAN": 11.81}, "bulk_modulus_GPa": {"HSE06": 145, "DD-r²SCAN": 158, "r²SCAN": 150}, "elastic_constants_in_HSE06_GPa": {"C11": 213, "C12": 121, "C13": 105, "C33": 219, "C44": 43, "C66": 46}, "band_gap_eV": {"HSE06": 2.52, "DD-r²SCAN": 3.41, "r²SCAN": 1.26}, "gap_under_pressure_meV_per_GPa": {"HSE06": 16.1, "DD-r²SCAN": 15.4, "r²SCAN": 10.3}, "dipole_to_add_per_unit_charge_for_the_conduction_band_in_HSE06_eV": [1.6, 1.6, 3.6, 0.0, 0.0, 0.0]}, "states": [{"charge": 1, "net_spin_μB": 0, "structure_in_HSE06": {"point_group_within_0.1_Å": "m", "in_words": "One Si has 3 O at 1.69 Å and 1 N at 1.69 Å, and lies on a site of Zn, which in the perfect crystal has 4 neighbours at a mean 1.98 Å. One N has 1 Si at 1.69 Å and 3 Zn at 2.00 Å, and lies 0.25 Å from a site of O, which in the perfect crystal has 4 neighbours at a mean 1.98 Å. The host's other largest moves are O by 0.31 Å and O by 0.31 Å.", "nearest_atoms_Å": ["Si -0.69 0.40 0.27", "N 0.69 -0.40 -0.27", "O -0.76 0.43 1.96", "O -2.11 -0.35 -0.24", "O -0.75 2.00 -0.24", "Zn 0.88 -0.51 -2.26", "Zn 0.87 -2.32 0.26", "Zn 2.45 0.40 0.26"]}, "Bader_charges_and_volumes_in_HSE06": "Si +3.23 e and 3.1 Å³; N -1.92 e and 15.0 Å³; the perfect host's O -1.31 e and 13.4 Å³; the perfect host's Zn +1.31 e and 10.4 Å³", "elastic_dipole_eV": {"HSE06": [-3.0, -2.9, -3.4, 0.0, 0.1, 0.0], "DD-r²SCAN": [-3.1, -3.1, -3.4, 0.0, 0.0, 0.0], "r²SCAN": [-2.6, -2.5, -2.9, 0.0, 0.1, 0.1]}, "relaxation_volume_Å3": {"HSE06": -3.4, "DD-r²SCAN": -3.3, "r²SCAN": -2.8}, "relaxation_volume_with_the_Fermi_level_at_the_conduction_band_Å3": {"HSE06": -0.8, "DD-r²SCAN": -0.8, "r²SCAN": -1.2}, "slopes_of_the_formation_energy": {"meV_per_%_of_biaxial_strain": {"(0 0 1)": {"HSE06": 26, "DD-r²SCAN": 26, "r²SCAN": 21}}, "meV_per_%_of_strain_under_uniaxial_stress": {"[1 0 0], [0 1 0]": {"HSE06": 8, "DD-r²SCAN": 7, "r²SCAN": 6}, "[1 1 0]": {"HSE06": 7, "DD-r²SCAN": 7, "r²SCAN": 5}}}}], "agreement_of_the_methods": "Each of the defect's volumes and slopes has 3 methods. Of the 3 that aren't close to zero, they agree on every sign, and their range is a median 18% of the largest size.", "series_in_HSE06": {"hydrostatic_pressure": {"volume_change_%": [-1.5, 0.0, 1.5], "pressure_GPa": [2.25, 0.0, -2.1], "band_gap_eV": [2.559, 2.524, 2.489], "charge_+1": {"change_in_formation_energy_meV": [-48, 0, 43], "the_same_at_the_conduction_band_meV": [-13, 0, 8], "mean_distance_from_Si_to_its_3_nearest_O_Å": [1.684, 1.688, 1.691], "mean_distance_from_N_to_its_1_nearest_Si_Å": [1.683, 1.69, 1.697]}}, "biaxial_strain_on_(0 0 1)": {"strain_%": [-2.0, -1.0, 0.0, 1.0, 2.0], "stress_GPa": [-4.88, -2.39, 0.0, 2.27, 4.43], "volume_change_per_unit_strain": 1.04, "band_gap_eV": [2.508, 2.519, 2.524, 2.523, 2.516], "rise_of_the_valence_top_beyond_its_mean_slope_meV": [2, 1, 0, 1, 3], "charge_+1": {"change_in_formation_energy_meV": [-48, -25, 0, 25, 50], "the_same_at_the_conduction_band_meV": [-64, -30, 0, 24, 42], "mean_distance_from_Si_to_its_3_nearest_O_Å": [1.683, 1.685, 1.688, 1.69, 1.692], "mean_distance_from_N_to_its_1_nearest_Si_Å": [1.679, 1.685, 1.69, 1.696, 1.702]}}, "uniaxial_stress_along_[1 0 0]_unless_another_is_named": {"strain_%": [-1.0, 0.0, 1.0], "stress_GPa": [-1.33, 0.0, 1.3], "volume_change_per_unit_strain": 0.29, "band_gap_eV": [2.506, 2.524, 2.507], "rise_of_the_valence_top_beyond_its_mean_slope_meV": [17, 0, 16], "charge_+1": {"direction": ["[1 0 0]", null, "[1 1 0]"], "change_in_formation_energy_meV": [10, 0, 23], "the_same_at_the_conduction_band_meV": [-8, 0, 6], "mean_distance_from_Si_to_its_3_nearest_O_Å": [1.687, 1.688, 1.689], "mean_distance_from_N_to_its_1_nearest_Si_Å": [1.688, 1.69, 1.691]}}}, "run_times": ["HSE06 relaxation and search for lower states of the perfect supercell, in the DFT code (140 atoms): 24 s on one H200.", "HSE06 relaxation and search for lower states, in the DFT code (140 atoms): 30 s on one H100.", "HSE06 relaxations and searches for lower states under strain of the perfect supercell, in the DFT code (140 atoms): 40 s on one H100.", "HSE06 relaxations and searches for lower states under strain of the perfect supercell, in the DFT code, 3 runs (140 atoms): 40 to 72 s each on one H200.", "HSE06 relaxations and searches for lower states under strain, in the DFT code (140 atoms): 158 s on one H100.", "DD-r²SCAN relaxation and search for lower states of the perfect supercell, in the DFT code (140 atoms): 31 s on one H200.", "DD-r²SCAN relaxation and search for lower states, in the DFT code (140 atoms): 35 s on one H100.", "r²SCAN relaxation and search for lower states of the perfect supercell, in the DFT code (140 atoms): 112 s on 8 vCPUs (AMD EPYC).", "r²SCAN relaxation and search for lower states, in the DFT code (140 atoms): 551 s on 8 vCPUs (Intel Xeon)."]}